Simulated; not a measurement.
{"series": "The size of Y on a site of Ga in crystals with a gap, at the charge 0", "what_changes": "the host", "about": "These values are gathered from the members' own records, and the series may have further members that aren't given here. A pair of members is compared in the methods that have both. The methods disagree on it if two put it in opposite orders, each by more than any stated margin, and it's otherwise too close to tell if one is within that margin. Signs are counted likewise. A percentage is null where the mean size is within the margin. Agreement between methods doesn't show that they're right.", "quantities": [{"quantity": "the relaxation volume, in Å³", "methods_and_checks": ["Plane-wave PAW DFT, from supercells' stresses, with each method on its own lattice. Against measurements, and as a share of their mean size, HSE06 missed the volumes of 12 dopants in Si, Ge, GaAs and diamond by 20% on average, the pressure shifts of 16 levels in Si, Ge, GaAs and InP by 19%, and the traceless dipoles of 6 defects in Si and diamond by 26%, with every clear sign right. Most of those levels' shifts are largely the band's own. No other host was checked, and so no oxide or nitride."], "members": [{"member": "In0.5Ga0.5As ordered in (001) planes", "HSE06": 21.1, "DD-r²SCAN": 21.4, "r²SCAN": 21.3}, {"member": "crystalline InGaZnO4 with Ga and Zn ordered", "HSE06": 13.7, "DD-r²SCAN": 13.5, "r²SCAN": 13.3}, {"member": "wurtzite GaN", "HSE06": 11.2, "DD-r²SCAN": 11.3, "r²SCAN": 11.4}, {"member": "zinc-blende GaAs", "HSE06": 20.9, "DD-r²SCAN": 21.1, "r²SCAN": 21.1}, {"member": "zinc-blende GaP", "HSE06": 19.5, "DD-r²SCAN": 19.8, "r²SCAN": 19.8}, {"member": "β-Ga2O3", "HSE06": 12.9, "DD-r²SCAN": 12.9, "r²SCAN": 12.9}], "agreement": {"margin": 0.7, "all methods": {"on_each_member's_sign": {"agree": 6, "disagree": 0}, "on_each_pair's_order": {"agree": 13, "disagree": 0, "too_close_to_tell": 2}}, "DD-r²SCAN against HSE06": {"on_each_member's_sign": {"agree": 6, "disagree": 0}, "on_each_pair's_order": {"agree": 13, "disagree": 0, "too_close_to_tell": 2}, "mean_difference": 0.117, "mean_absolute_difference_as_percent_of_the_mean_size": 1.1, "mean_absolute_difference_in_changes_between_members_as_percent_of_their_mean_size": 4.4}, "r²SCAN against HSE06": {"on_each_member's_sign": {"agree": 6, "disagree": 0}, "on_each_pair's_order": {"agree": 13, "disagree": 0, "too_close_to_tell": 2}, "mean_difference": 0.0833, "mean_absolute_difference_as_percent_of_the_mean_size": 1.3, "mean_absolute_difference_in_changes_between_members_as_percent_of_their_mean_size": 5.2}}}]}